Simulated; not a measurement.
{"formula": "Ba3Al10GeO20", "space_group": "C2/m", "property": "infrared spectrum", "method": {"name": "r²SCAN, from the harmonic vibrations at Γ and the Born charges", "program": "dft", "known_error": "In our tests of r²SCAN on 200 measured infrared and Raman lines of 41 crystals, half of the frequencies were within 1.6% and nine in ten within 7%, soft ones worst, but no intensity was compared with a measurement."}, "notes": ["By symmetry, the optical modes are 25Ag + 23Bg, seen in Raman spectra alone; and 23Au + 28Bu, seen in infrared spectra alone.", "Only a few kinds of bond are examined in naming a mode's motion, so it may also stretch others.", "The lines are at their harmonic, transverse frequencies. Stability away from Γ wasn't calculated. Intensities are areas, averaged over directions and for a mole of the formula as it's written. A relative one has the largest as 100, and is null where symmetry forbids the line. Brackets give the direction of the field that is absorbed. Only the main shares of the kinetic energy are given.", "The remaining notes are on the crystal's structure and ground state.", "The gap in r²SCAN is typically 20 to 30% too narrow, by our tests."], "caution": "Some of these results are doubtful; see the notes after them.", "values": {"infrared_active_lines": 51, "strongest_line_cm-1": 626, "its_intensity_km_per_mol": 2505, "total_intensity_km_per_mol": 23162, "highest_polar_longitudinal_frequency_cm-1": 990, "lines": [{"frequency_cm-1": 70, "symmetry": "Au (∥ b)", "relative_intensity": 0, "raman_active": false, "kinetic_energy": "Ba 86%"}, {"frequency_cm-1": 78, "symmetry": "Ag", "relative_intensity": null, "raman_active": true, "kinetic_energy": "Ba 97%"}, {"frequency_cm-1": 82, "symmetry": "Bg", "relative_intensity": null, "raman_active": true, "kinetic_energy": "Ba 88%"}, {"frequency_cm-1": 84, "symmetry": "Bu (⊥ b)", "relative_intensity": 0, "raman_active": false, "kinetic_energy": "Ba 97%"}, {"frequency_cm-1": 91, "symmetry": "Bu (⊥ b)", "relative_intensity": 12, "raman_active": false, "kinetic_energy": "Ba 60%, O 23%"}, {"frequency_cm-1": 104, "symmetry": "Au (∥ b)", "relative_intensity": 10, "raman_active": false, "kinetic_energy": "Ba 58%, O 25%"}, {"frequency_cm-1": 109, "symmetry": "Bu (⊥ b)", "relative_intensity": 0, "raman_active": false, "kinetic_energy": "Ba 63%, O 19%"}, {"frequency_cm-1": 120, "symmetry": "Ag", "relative_intensity": null, "raman_active": true, "kinetic_energy": "Ba 94%"}, {"frequency_cm-1": 138, "symmetry": "Bu (⊥ b)", "relative_intensity": 7, "raman_active": false, "kinetic_energy": "Ba 39%, O 35%, Al 18%"}, {"frequency_cm-1": 152, "symmetry": "Au (∥ b)", "relative_intensity": 3, "raman_active": false, "kinetic_energy": "O 62%, Al 21%"}, {"frequency_cm-1": 156, "symmetry": "Bu (⊥ b)", "relative_intensity": 10, "raman_active": false, "kinetic_energy": "O 39%, Ba 38%, Ge 15%"}, {"frequency_cm-1": 157, "symmetry": "Ag", "relative_intensity": null, "raman_active": true, "kinetic_energy": "O 65%, Al 34%"}, {"frequency_cm-1": 166, "symmetry": "Au (∥ b)", "relative_intensity": 0, "raman_active": false, "kinetic_energy": "O 51%, Al 41%"}, {"frequency_cm-1": 170, "symmetry": "Bg", "relative_intensity": null, "raman_active": true, "kinetic_energy": "O 65%, Al 32%"}, {"frequency_cm-1": 177, "symmetry": "Bg", "relative_intensity": null, "raman_active": true, "kinetic_energy": "O 78%, Al 18%"}, {"frequency_cm-1": 186, "symmetry": "Ag", "relative_intensity": null, "raman_active": true, "kinetic_energy": "O 84%"}, {"frequency_cm-1": 194, "symmetry": "Bu (⊥ b)", "relative_intensity": 3, "raman_active": false, "kinetic_energy": "O 52%, Al 23%, Ba 17%"}, {"frequency_cm-1": 199, "symmetry": "Bg", "relative_intensity": null, "raman_active": true, "kinetic_energy": "O 70%, Al 28%"}, {"frequency_cm-1": 213, "symmetry": "Au (∥ b)", "relative_intensity": 4, "raman_active": false, "kinetic_energy": "O 68%, Al 26%"}, {"frequency_cm-1": 219, "symmetry": "Bg", "relative_intensity": null, "raman_active": true, "kinetic_energy": "O 56%, Al 44%"}, {"frequency_cm-1": 221, "symmetry": "Bu (⊥ b)", "relative_intensity": 3, "raman_active": false, "kinetic_energy": "O 47%, Ge 39%"}, {"frequency_cm-1": 226, "symmetry": "Ag", "relative_intensity": null, "raman_active": true, "kinetic_energy": "O 52%, Al 46%"}, {"frequency_cm-1": 227, "symmetry": "Bg", "relative_intensity": null, "raman_active": true, "kinetic_energy": "O 60%, Al 39%"}, {"frequency_cm-1": 240, "symmetry": "Bu (⊥ b)", "relative_intensity": 0, "raman_active": false, "kinetic_energy": "O 82%"}, {"frequency_cm-1": 247, "symmetry": "Ag", "relative_intensity": null, "raman_active": true, "kinetic_energy": "O 71%, Al 28%"}, {"frequency_cm-1": 265, "symmetry": "Au (∥ b)", "relative_intensity": 0, "raman_active": false, "kinetic_energy": "O 77%, Al 18%"}, {"frequency_cm-1": 276, "symmetry": "Ag", "relative_intensity": null, "raman_active": true, "kinetic_energy": "O 67%, Al 31%"}, {"frequency_cm-1": 277, "symmetry": "Bg", "relative_intensity": null, "raman_active": true, "kinetic_energy": "O 50%, Al 50%"}, {"frequency_cm-1": 279, "symmetry": "Bu (⊥ b)", "relative_intensity": 3, "raman_active": false, "kinetic_energy": "O 77%"}, {"frequency_cm-1": 280, "symmetry": "Bg", "relative_intensity": null, "raman_active": true, "kinetic_energy": "O 54%, Al 46%"}, {"frequency_cm-1": 282, "symmetry": "Au (∥ b)", "relative_intensity": 0, "raman_active": false, "kinetic_energy": "O 45%, Ge 33%, Al 22%"}, {"frequency_cm-1": 299, "symmetry": "Bu (⊥ b)", "relative_intensity": 2, "raman_active": false, "kinetic_energy": "O 71%"}, {"frequency_cm-1": 302, "symmetry": "Ag", "relative_intensity": null, "raman_active": true, "kinetic_energy": "O 78%, Al 22%"}, {"frequency_cm-1": 310, "symmetry": "Au (∥ b)", "relative_intensity": 10, "raman_active": false, "kinetic_energy": "Al 49%, O 49%"}, {"frequency_cm-1": 316, "symmetry": "Bu (⊥ b)", "relative_intensity": 11, "raman_active": false, "kinetic_energy": "O 48%, Al 43%"}, {"frequency_cm-1": 322, "symmetry": "Bg", "relative_intensity": null, "raman_active": true, "kinetic_energy": "O 68%, Al 32%"}, {"frequency_cm-1": 340, "symmetry": "Bu (⊥ b)", "relative_intensity": 37, "raman_active": false, "kinetic_energy": "O 67%, Al 32%"}, {"frequency_cm-1": 343, "symmetry": "Au (∥ b)", "relative_intensity": 14, "raman_active": false, "kinetic_energy": "O 52%, Al 44%"}, {"frequency_cm-1": 352, "symmetry": "Ag", "relative_intensity": null, "raman_active": true, "kinetic_energy": "O 57%, Al 43%"}, {"frequency_cm-1": 354, "symmetry": "Bg", "relative_intensity": null, "raman_active": true, "kinetic_energy": "O 54%, Al 46%", "motion": "stretches Al–O"}, {"frequency_cm-1": 357, "symmetry": "Au (∥ b)", "relative_intensity": 2, "raman_active": false, "kinetic_energy": "O 61%, Al 33%"}, {"frequency_cm-1": 359, "symmetry": "Bu (⊥ b)", "relative_intensity": 3, "raman_active": false, "kinetic_energy": "O 89%"}, {"frequency_cm-1": 365, "symmetry": "Ag", "relative_intensity": null, "raman_active": true, "kinetic_energy": "O 77%, Al 23%"}, {"frequency_cm-1": 367, "symmetry": "Bu (⊥ b)", "relative_intensity": 30, "raman_active": false, "kinetic_energy": "O 80%, Al 19%"}, {"frequency_cm-1": 376, "symmetry": "Au (∥ b)", "relative_intensity": 5, "raman_active": false, "kinetic_energy": "O 70%, Al 27%"}, {"frequency_cm-1": 385, "symmetry": "Ag", "relative_intensity": null, "raman_active": true, "kinetic_energy": "Al 55%, O 45%"}, {"frequency_cm-1": 386, "symmetry": "Bu (⊥ b)", "relative_intensity": 23, "raman_active": false, "kinetic_energy": "O 47%, Al 33%, Ge 20%"}, {"frequency_cm-1": 401, "symmetry": "Bg", "relative_intensity": null, "raman_active": true, "kinetic_energy": "Al 70%, O 30%"}, {"frequency_cm-1": 416, "symmetry": "Ag", "relative_intensity": null, "raman_active": true, "kinetic_energy": "O 88%"}, {"frequency_cm-1": 429, "symmetry": "Bg", "relative_intensity": null, "raman_active": true, "kinetic_energy": "O 87%"}, {"frequency_cm-1": 433, "symmetry": "Au (∥ b)", "relative_intensity": 0, "raman_active": false, "kinetic_energy": "O 63%, Al 35%"}, {"frequency_cm-1": 442, "symmetry": "Ag", "relative_intensity": null, "raman_active": true, "kinetic_energy": "O 78%, Al 22%"}, {"frequency_cm-1": 449, "symmetry": "Bg", "relative_intensity": null, "raman_active": true, "kinetic_energy": "O 74%, Al 26%"}, {"frequency_cm-1": 453, "symmetry": "Bu (⊥ b)", "relative_intensity": 4, "raman_active": false, "kinetic_energy": "Al 60%, O 29%"}, {"frequency_cm-1": 467, "symmetry": "Au (∥ b)", "relative_intensity": 0, "raman_active": false, "kinetic_energy": "O 53%, Al 43%"}, {"frequency_cm-1": 477, "symmetry": "Bu (⊥ b)", "relative_intensity": 34, "raman_active": false, "kinetic_energy": "Al 57%, O 41%", "motion": "stretches Al–O"}, {"frequency_cm-1": 477, "symmetry": "Bg", "relative_intensity": null, "raman_active": true, "kinetic_energy": "O 56%, Al 44%", "motion": "stretches Al–O"}, {"frequency_cm-1": 477, "symmetry": "Ag", "relative_intensity": null, "raman_active": true, "kinetic_energy": "O 80%, Al 20%"}, {"frequency_cm-1": 495, "symmetry": "Au (∥ b)", "relative_intensity": 88, "raman_active": false, "kinetic_energy": "O 67%, Al 28%", "motion": "stretches Al–O"}, {"frequency_cm-1": 517, "symmetry": "Bu (⊥ b)", "relative_intensity": 1, "raman_active": false, "kinetic_energy": "Al 54%, O 41%", "motion": "stretches Al–O"}, {"frequency_cm-1": 517, "symmetry": "Ag", "relative_intensity": null, "raman_active": true, "kinetic_energy": "O 60%, Al 40%"}, {"frequency_cm-1": 526, "symmetry": "Ag", "relative_intensity": null, "raman_active": true, "kinetic_energy": "O 71%, Al 29%"}, {"frequency_cm-1": 530, "symmetry": "Bg", "relative_intensity": null, "raman_active": true, "kinetic_energy": "Al 64%, O 36%", "motion": "stretches Al–O"}, {"frequency_cm-1": 538, "symmetry": "Bu (⊥ b)", "relative_intensity": 34, "raman_active": false, "kinetic_energy": "O 75%, Al 25%"}, {"frequency_cm-1": 542, "symmetry": "Au (∥ b)", "relative_intensity": 16, "raman_active": false, "kinetic_energy": "Al 60%, O 40%"}, {"frequency_cm-1": 549, "symmetry": "Bg", "relative_intensity": null, "raman_active": true, "kinetic_energy": "O 68%, Al 32%"}, {"frequency_cm-1": 558, "symmetry": "Au (∥ b)", "relative_intensity": 7, "raman_active": false, "kinetic_energy": "O 68%, Al 26%"}, {"frequency_cm-1": 572, "symmetry": "Bu (⊥ b)", "relative_intensity": 8, "raman_active": false, "kinetic_energy": "O 49%, Al 40%"}, {"frequency_cm-1": 575, "symmetry": "Ag", "relative_intensity": null, "raman_active": true, "kinetic_energy": "O 73%, Al 27%", "motion": "stretches Al–O"}, {"frequency_cm-1": 583, "symmetry": "Bu (⊥ b)", "relative_intensity": 67, "raman_active": false, "kinetic_energy": "Al 50%, O 49%", "motion": "stretches Al–O"}, {"frequency_cm-1": 593, "symmetry": "Au (∥ b)", "relative_intensity": 17, "raman_active": false, "kinetic_energy": "O 55%, Al 45%", "motion": "stretches Al–O"}, {"frequency_cm-1": 626, "symmetry": "Bu (⊥ b)", "relative_intensity": 100, "raman_active": false, "kinetic_energy": "O 53%, Al 42%"}, {"frequency_cm-1": 631, "symmetry": "Ag", "relative_intensity": null, "raman_active": true, "kinetic_energy": "O 51%, Al 49%", "motion": "stretches Al–O"}, {"frequency_cm-1": 639, "symmetry": "Bu (⊥ b)", "relative_intensity": 46, "raman_active": false, "kinetic_energy": "O 57%, Al 41%", "motion": "stretches Al–O"}, {"frequency_cm-1": 643, "symmetry": "Bg", "relative_intensity": null, "raman_active": true, "kinetic_energy": "Al 68%, O 32%", "motion": "stretches Al–O"}, {"frequency_cm-1": 650, "symmetry": "Ag", "relative_intensity": null, "raman_active": true, "kinetic_energy": "O 89%"}, {"frequency_cm-1": 672, "symmetry": "Ag", "relative_intensity": null, "raman_active": true, "kinetic_energy": "Al 51%, O 49%", "motion": "stretches Al–O"}, {"frequency_cm-1": 673, "symmetry": "Bg", "relative_intensity": null, "raman_active": true, "kinetic_energy": "O 61%, Al 39%", "motion": "stretches Al–O"}, {"frequency_cm-1": 679, "symmetry": "Bu (⊥ b)", "relative_intensity": 22, "raman_active": false, "kinetic_energy": "O 67%, Al 31%", "motion": "stretches Al–O"}, {"frequency_cm-1": 700, "symmetry": "Bg", "relative_intensity": null, "raman_active": true, "kinetic_energy": "O 77%, Al 23%", "motion": "stretches Al–O"}, {"frequency_cm-1": 706, "symmetry": "Au (∥ b)", "relative_intensity": 7, "raman_active": false, "kinetic_energy": "O 77%, Al 23%", "motion": "stretches Al–O"}, {"frequency_cm-1": 716, "symmetry": "Au (∥ b)", "relative_intensity": 11, "raman_active": false, "kinetic_energy": "O 71%, Al 27%", "motion": "stretches Al–O"}, {"frequency_cm-1": 725, "symmetry": "Ag", "relative_intensity": null, "raman_active": true, "kinetic_energy": "O 67%, Al 33%", "motion": "stretches Al–O"}, {"frequency_cm-1": 731, "symmetry": "Ag", "relative_intensity": null, "raman_active": true, "kinetic_energy": "O 61%, Al 39%", "motion": "stretches Al–O"}, {"frequency_cm-1": 735, "symmetry": "Bu (⊥ b)", "relative_intensity": 34, "raman_active": false, "kinetic_energy": "O 66%, Al 33%", "motion": "stretches Al–O"}, {"frequency_cm-1": 764, "symmetry": "Au (∥ b)", "relative_intensity": 39, "raman_active": false, "kinetic_energy": "O 80%, Al 20%", "motion": "stretches Al–O"}, {"frequency_cm-1": 766, "symmetry": "Bg", "relative_intensity": null, "raman_active": true, "kinetic_energy": "O 80%, Al 20%", "motion": "stretches Al–O"}, {"frequency_cm-1": 805, "symmetry": "Bu (⊥ b)", "relative_intensity": 21, "raman_active": false, "kinetic_energy": "O 85%", "motion": "stretches Al–O"}, {"frequency_cm-1": 826, "symmetry": "Bg", "relative_intensity": null, "raman_active": true, "kinetic_energy": "O 81%, Al 19%", "motion": "stretches Al–O"}, {"frequency_cm-1": 830, "symmetry": "Ag", "relative_intensity": null, "raman_active": true, "kinetic_energy": "O 83%, Al 17%", "motion": "stretches Al–O"}, {"frequency_cm-1": 830, "symmetry": "Au (∥ b)", "relative_intensity": 71, "raman_active": false, "kinetic_energy": "O 72%, Al 27%", "motion": "stretches Al–O"}, {"frequency_cm-1": 842, "symmetry": "Au (∥ b)", "relative_intensity": 0, "raman_active": false, "kinetic_energy": "O 79%, Al 21%", "motion": "stretches Al–O"}, {"frequency_cm-1": 852, "symmetry": "Ag", "relative_intensity": null, "raman_active": true, "kinetic_energy": "O 72%, Al 28%", "motion": "stretches Al–O"}, {"frequency_cm-1": 857, "symmetry": "Bg", "relative_intensity": null, "raman_active": true, "kinetic_energy": "O 74%, Al 26%", "motion": "stretches Al–O"}, {"frequency_cm-1": 859, "symmetry": "Bu (⊥ b)", "relative_intensity": 40, "raman_active": false, "kinetic_energy": "O 74%, Al 26%", "motion": "stretches Al–O"}, {"frequency_cm-1": 893, "symmetry": "Bg", "relative_intensity": null, "raman_active": true, "kinetic_energy": "O 80%, Al 20%", "motion": "stretches Al–O"}, {"frequency_cm-1": 915, "symmetry": "Ag", "relative_intensity": null, "raman_active": true, "kinetic_energy": "O 79%, Al 21%", "motion": "stretches Al–O"}, {"frequency_cm-1": 938, "symmetry": "Bu (⊥ b)", "relative_intensity": 60, "raman_active": false, "kinetic_energy": "O 78%, Al 22%", "motion": "stretches Al–O"}, {"frequency_cm-1": 945, "symmetry": "Au (∥ b)", "relative_intensity": 2, "raman_active": false, "kinetic_energy": "O 76%, Al 24%", "motion": "stretches Al–O"}]}, "structure": {"cell": {"a": 15.6, "b": 11.344, "c": 4.956, "beta": 107.66}, "sites": [["Ba", "2a", 0, 0, 0], ["Ba", "4i", 0.2785, 0, 0.2527], ["Al", "4h", 0, 0.366, 0.5], ["Al", "8j", 0.1359, 0.2888, 0.1656], ["Al", "8j", 0.1466, 0.14, 0.6609], ["Ge", "2b", 0, 0.5, 0], ["O", "4i", 0.1056, 0, 0.5364], ["O", "4i", 0.4376, 0, 0.6157], ["O", "8j", 0.0693, 0.3809, 0.8922], ["O", "8j", 0.0855, 0.2569, 0.4387], ["O", "8j", 0.138, 0.1526, 0.0039], ["O", "8j", 0.2392, 0.3572, 0.3091]], "relaxed_in": "r²SCAN", "starting_structure": "a guess, made by putting other elements into another crystal's structure, and relaxing or resizing it with learned potentials"}, "ground_state": {"method": "r²SCAN", "program": "dft", "energy_above_hull_meV_per_atom": 0, "magnetic_order": "none"}, "notes_on_the_results": {"notes": ["The second strongest line, at 495 cm⁻¹, is 88% as strong as the strongest, so a small error could make them change places.", "The Born charges, as means over directions and each element's atoms, are 2.71 for Ba, 2.70 for Al, 3.74 for Ge and −1.94 for O. A line's dipole needn't follow from the mean Born charges, since their principal values run from −2.39 to −1.35 for O."]}, "run_times": {"this_property": ["r²SCAN DFPT Γ-point phonons, permittivity and Born charges with their ground state (34 atoms, 24 k-points, further k-points of its own for the field's response): 62 s on 16 vCPUs (AMD EPYC)."]}}